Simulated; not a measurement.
{"reaction": "NbBr5 + SiCl4 → NbBr4Cl + SiBrCl3", "what": "Exchange of ligands in the gas: Br on Nb changes places with Cl on the Si of SiCl4.", "about": "One reaction of two uncharged molecules in the gas. The first is a precursor for atomic layer or chemical vapour deposition, a fragment of one or the product of its earlier exchanges, and the other a co-reactant, etchant, by-product or radical that it may meet. Such reactions run where doses overlap, and are only analogues of those on a surface. The reaction was listed by rule, so the same pair may react faster in another way, and its molecules may never have been made. Each is taken as a monomer, though some, such as BH3 and many of Al's, dimerise. Formulas show which atoms are joined, and no multiple bonds.", "method": {"program": "PySCF 2.15.1, in Gaussian basis sets with density fitting. Elements beyond Kr have scalar-relativistic core potentials, and lighter ones no relativity.", "search": "The learned potential OrbMol-v2 searched each molecule's shapes, conformers and spins. It sought the path from random guesses with the bonds half made, and by drawing the free molecules together, and followed each saddle down on both sides. Isomers of one complex are taken to interconvert freely.", "structures": "The lowest few forms of each molecule and the lowest path's saddles were relaxed in ωB97X-D3(BJ), in def2-TZVP with def2-SVP on C and H. So were that path's intermediates, and the reactants' complex and the deepest one where the potential binds them by over 34 kJ/mol, in one whole spin. That functional also gave the harmonic vibrations (by finite differences), the dipoles, the Mayer bond orders and the Hirshfeld charges, whose free atoms are spherical, spin-restricted Hartree–Fock ones.", "energies": "Single points on those structures in def2-TZVPD, with no counterpoise correction. ωB97M-V is the main method, and each molecule has the spin that is lowest in it. Open shells are unrestricted, and so is a singlet saddle, pair's complex or molecule with a partly filled d shell, where ωB97X-D3(BJ) finds that lower. Those states were tested for stability only in that functional, from which the others start. The d⁰ molecules of Cr, Ru and Os were tested too, unless a doubt says otherwise, but are taken as open shells only where all four functionals prefer that by 8 kJ/mol or more, since exact exchange favours it. Other singlet molecules are restricted and untested. r²SCAN has no exact exchange, and usually puts barriers too low. Spin–orbit coupling is left out, but for the levels of free O, OH and halogen atoms, which are from separate first-order PBE0 runs in our DFT code.", "CCSD(T)": "On restricted Hartree–Fock orbitals with a frozen core, in def2-TZVPP, plus MP2's change on going to def2-QZVPP. It isn't extrapolated to a complete basis. Transition metals' outer s and p shells, and the d shells of Ga to Br and In to I, are correlated in these valence bases with no counterpoise correction, which overbinds their saddles and complexes (by up to 26 kJ/mol, or 39%, in a few tests in MP2).", "thermal_terms": "Ideal gases at 1 bar, of rigid rotors with unscaled harmonic vibrations, each in one conformer. The entropy of modes under about 100 cm⁻¹ is damped by Grimme's formula. All the methods share these terms.", "rates": "Transition-state theory from the free reactants over each saddle, with Eckart's tunnelling. That is in series with their meeting, as hard spheres 5 Å across, and with the products' parting, by detailed balance with such a meeting (or for a single product, with its falling apart at kT/h). They're forward rates, in the limit of high pressure, with any complex in a steady state. An error of 10 kJ/mol changes one eightfold at 300 °C. The shared entropies' error can be tenfold too, and isn't in the spread."}, "known_errors": ["Against measurements on small molecules, ωB97M-V missed three of our five marks. Its reaction enthalpies are off by 7 kJ/mol on average (8%) in 27 cases with no transition metal, which passed, and by 20 (24%) in 14 with one, which missed. Its 16 rates of abstraction are off threefold on average, which passed. Its 12 other rates are off twentyfold, and their changes between like cases by 106%, which missed. The worst are its only two of transition metals: Ti(NMe2)4 with NH3 is ten million times too slow, for no known reason, and Fe(CO)4 with H2, which changes spin, 20,000 times too fast. Its 20 activation energies are off by 7 kJ/mol (42%), which missed. In that order CCSD(T), which lacks that Ti case, is off by 6%, 16%, elevenfold, eightfold and 21%. Four more cases have no calculated rate. Nearly all the rates are of silanes and germanes, and none is of Mo, W, Ru, Rh or Ir, nor of an exchange between centres, a silylation, an addition to an oxo or a transfer of O.", "In 47 random cases with a rate, most of them small, a separate search from other random starts gave one over ten times higher in 1 (2%), by 300,000 times, and over ten times lower in 2.", "DFT refines only the potential's lowest saddle for a stage, unless that fails. "], "molecules": {"NbBr5": {"spin": "singlet", "reacting_bonds": ["Nb–Br 2.45 Å, order 1.16"], "charges_e": ["Nb +0.61"], "dipole_D": 0.01, "symmetry_number": 6}, "SiCl4": {"spin": "singlet", "reacting_bonds": ["Si–Cl 2.02 Å, order 1.25"], "charges_e": ["Si +0.34"], "dipole_D": 0.01, "symmetry_number": 12}, "NbBr4Cl": {"spin": "singlet", "reacting_bonds": ["Nb–Cl 2.30 Å, order 1.14"], "charges_e": ["Nb +0.63"], "dipole_D": 0.11, "symmetry_number": 3}, "SiBrCl3": {"spin": "singlet", "reacting_bonds": ["Si–Br 2.18 Å, order 1.25"], "charges_e": ["Si +0.32"], "dipole_D": 0.09, "symmetry_number": 3}}, "reaction_enthalpy_at_298_K_kJ_mol": {"ωB97M-V": 5.8, "PW6B95-D3(BJ)": 8.4, "PBE0-D3(BJ)": 7.1, "r²SCAN-D4": 6.5, "CCSD(T)": 8.7, "range": "2.9 kJ/mol, of values near zero", "signs": "agree"}, "of_which_zero_point_kJ_mol": -0.2, "reaction_entropy_at_298_K_J_mol_K": 18.8, "ωB97M-V_reaction_free_energy_at_1_bar_kJ_mol": {"100 °C": -1.3, "200 °C": -3.3, "300 °C": -5.4, "400 °C": -7.5}, "paths": [{"whole_spin": "singlet", "tries": 192, "path": "The lowest found. A lower one may exist.", "stages": [{"saddle_between": "the reactants' complex and the products' complex, by descents in DFT", "imaginary_mode_cm-1": "69i", "enthalpy_over_the_free_reactants_at_298_K_kJ_mol": {"ωB97M-V": 94.2, "PW6B95-D3(BJ)": 83.5, "PBE0-D3(BJ)": 86.7, "r²SCAN-D4": 98.9, "range": "15.4 kJ/mol, 17% of their mean size", "signs": "agree"}, "of_which_zero_point_kJ_mol": 1.6, "entropy_at_298_K_J_mol_K": -177.1, "parting": ["Nb–Br 2.66 Å, order 0.67", "Si–Cl 2.29 Å, order 0.72"], "forming": ["Nb–Cl 2.56 Å, order 0.61", "Si–Br 2.46 Å, order 0.70"], "charge_on_the_first_reactants_atoms_e": 0.11, "structure_Å": "Nb 0.00 0.00 0.00; Br 0.34 2.41 -0.06; Br -0.60 -2.33 -0.43; Br -1.08 0.04 2.13; Br 2.31 -0.50 0.36; Br 0.37 0.11 -2.63; Cl -1.30 0.35 -5.20; Si -1.85 0.95 -3.30; Cl -3.87 0.64 -3.56; Cl -1.51 2.94 -3.16; Cl -2.26 0.51 -1.09"}]}], "rates": {"°C": [100, 200, 300, 400], "log10_rate_constant_cm3_per_molecule_and_s": {"ωB97M-V": [-29.0, -26.1, -24.2, -22.8], "PW6B95-D3(BJ)": [-27.5, -24.9, -23.2, -22.0], "PBE0-D3(BJ)": [-27.9, -25.2, -23.5, -22.2], "r²SCAN-D4": [-29.6, -26.6, -24.6, -23.2], "range": [2.1, 1.7, 1.4, 1.2]}, "ωB97M-V_log10_chance_per_collision": [-19.2, -16.4, -14.5, -13.2], "ωB97M-V_limited_at_300_°C_by": "a saddle", "ωB97M-V_tunnelling_factor_at_the_highest_saddle": [1.0, 1.0, 1.0, 1.0]}, "run_times": ["search over shapes, conformers and spins, with the learned potential OrbMol-v2, 4 runs (5 to 6 atoms): 10 to 21 s each on 4 vCPUs (AMD EPYC, Intel Xeon).", "ωB97X-D3(BJ) relaxations and vibrations, and single points in four functionals, in PySCF, 4 runs (5 to 6 atoms): 105 to 1,938 s each on 8 vCPUs (AMD EPYC).", "search for a reaction's path, with the learned potential OrbMol-v2, 2 runs (11 atoms): 198 to 352 s each on 16 vCPUs (AMD EPYC, Intel Xeon).", "ωB97X-D3(BJ) saddle search and vibrations, and single points in four functionals, in PySCF (11 atoms): 10,178 s on 32 vCPUs (AMD EPYC).", "CCSD(T) in a triple-zeta basis, and MP2 in that and a quadruple-zeta one, in PySCF (6 atoms): 1,318 s on 32 vCPUs (AMD EPYC).", "CCSD(T) in a triple-zeta basis, and MP2 in that and a quadruple-zeta one, in PySCF, 2 runs (5 atoms): 164 to 267 s each on 8 vCPUs (AMD EPYC).", "CCSD(T) in a triple-zeta basis, and MP2 in that and a quadruple-zeta one, in PySCF (6 atoms): 2,102 s on 16 vCPUs (AMD EPYC)."]}